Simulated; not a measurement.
{"formula": "Ti6Ir2N", "space_group": "C2/m", "property": "plasma frequency and Fermi velocity", "method": {"name": "r²SCAN", "program": "The DFT code and BoltzTraP2 26.3.1", "known_error": "In our tests on 28 metals, its plasma frequencies missed the measured ones by 13% in the median and were mostly too high, most of all in the magnets Fe and FeSn, at 1.7 and 2.6 times the measured."}, "notes": ["BoltzTraP2 interpolated the bands from 418 irreducible k-points. The sums over the Fermi surface are at 300 K, without spin–orbit coupling. The plasma frequency is Drude's, unscreened. All electrons are taken to have one mean free path λ, which isn't calculated. Correlations that make electrons heavier are left out."], "values": {"plasma_frequency_eV": 3.15, "rms_fermi_velocity_1e5_m_per_s": 2.59, "resistivity_times_mean_free_path_1e-16_ohm_m2": 13.8, "lowest_plasma_frequency_eV": 2.96, "highest_plasma_frequency_eV": 3.48, "resistivity_times_mean_free_path_along_best_axis_1e-16_ohm_m2": 11.9, "resistivity_times_mean_free_path_along_worst_axis_1e-16_ohm_m2": 15.4}, "structure": {"cell": {"a": 9.945, "b": 5.715, "c": 5.795, "beta": 125.5}, "sites": [["Ti", "4i", 0.2493, 0, 0.1746], ["Ti", "8j", 0.0419, 0.2475, 0.2902], ["Ir", "4i", 0.247, 0, 0.7444], ["N", "2a", 0, 0, 0]], "relaxed_in": "r²SCAN", "starting_structure": "a guess, made by putting other elements into a known structure and scaling its cell"}, "ground_state": {"method": "r²SCAN", "program": "dft", "energy_above_hull_meV_per_atom": 83, "magnetic_order": "none"}, "notes_on_the_results": {"notes": ["The plasma frequency is 3.48 eV at 18° from c, 2.98 at 18° from the normal to the bc plane and 2.96 along b, with a root mean square of 3.15. On their own k-mesh, these sums have 0.84 states per eV and atom at the Fermi level.", "The resistivity times λ is 11.9 × 10⁻¹⁶ Ω m² at 17° from c, 14.7 along b and 15.4 at 17° from the normal to the bc plane, with a harmonic mean of 13.8.", "The remaining notes are on the crystal's structure and ground state.", "The crystal's relaxation began in space group P2_1/c with 18 atoms in the primitive cell, and ended within 0.03 Å of the higher symmetry of space group C2/m."]}, "run_times": {"this_property": ["r²SCAN single point with band energies, 3 runs (9 atoms, 7×7×7 k-mesh): from 6 s (bands at 150 k-points) to 13 s (bands at 320 k-points) on 16 vCPUs, summing to 32 s.", "BoltzTraP2, band interpolation and Boltzmann transport, 2 runs (9 atoms, 9 bands): 6 s (150 irreducible k-points) and 6 s (418 irreducible k-points) on 4 vCPUs (AMD EPYC).", "Together these used 9.3 vCPU-minutes."]}}